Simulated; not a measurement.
{"property": "local vibrational modes of a defect", "host": "zinc-blende ZnTe", "formula": "ZnTe", "defect": "Al on a site of Zn paired with an interstitial H", "symbol": "Al_Zn–H_i", "charge": "0", "space_group_of_the_host": "F-43m", "series": ["Local modes of an interstitial H paired with another defect, in zinc-blende ZnTe", "Local modes of Al_Zn–H_i in zinc-blende ZnTe, by charge", "Local modes of Al_Zn–H_i(0) across hosts"], "method": "Every value is calculated by DFT, and not measured, in the plane-wave PAW program VASP 6.6.1, and is in the meta-GGA r²SCAN unless it's under another method's name. The cell has 64 sites, on the lattice of r²SCAN in our DFT code, with a shifted 2×2×2 k-mesh, a cutoff of 500 eV and the PAW files Al, H_GW, Te_GW and Zn_GW. Each run began with a rough one in PBEsol. The form and spin that it starts from were the lowest at this charge in HSE06, in a search of many sites, shapes and spins in our DFT code, on an earlier build, in which this charge is stable for some Fermi levels. That leaves out states whose carrier spreads into the host's bands. Such a search misses a lower form in about 4% of cases. r²SCAN relaxed that start, and moved each light atom (H#2 and Al#1) by ±0.02 Å along three axes. The other force constants began as the perfect supercell's in r²SCAN, with guessed springs for new bonds. Those that a local mode needs were then calculated, by further moves along it, until at least 95% of it lay along calculated moves. That analysis is by our own code. To compare methods, r²SCAN, the screened hybrid HSE06 and the GGAs PBEsol and RPBE were each set to relax the defect in a cell of 64 sites with one k-point, and to move it there along the highest of those modes, up to three (only the highest of a degenerate set), allowing for a small change in their shape. All keep that one lattice. Each method's own would change its values. A stretch's anharmonic levels solve Schrödinger's equation on r²SCAN's curve along that mode alone. That leaves out its coupling to bends, rotation and the neighbours' own motion, which matters most for H between two atoms or in a strong hydrogen bond. There is no dispersion term, spin–orbit coupling, temperature or zero-point expansion of the lattice.", "lab_check": "For modes of H, r²SCAN passed a check against 43 measured lines, mostly stretches, in Si, Ge, III–V and II–VI compounds and oxides. Taking the anharmonic fundamental where one is given, it was 3.3% off on average and 12% at worst, and its changes between defects in one host were 15% off, with the right sign in all 61 that were over 3%. Ten of those stretches have only a harmonic value, which was 5% too high on average. With the same anharmonic shifts, HSE06 was about 4% off (mostly too high), PBEsol 6% (mostly too low) and RPBE 3%. For modes of heavier atoms, r²SCAN passed a check against 45 measured lines in semiconductors, with none in an oxide. It found no mode for one. Its harmonic values of the rest were 2.0% off on average and 9% at worst, and its changes between defects in one host were 8% off, with the right sign in 269 of the 270 that were over 3%. HSE06 was about 2% off, and PBEsol and RPBE 3 to 4% too low. Over both H and heavier atoms, 45 isotope shifts were 4.6% off. Most of the measured lines were read in abstracts, reviews and tables, and no mode in a gap of the host's bands was among them.", "known_error": "No larger cell was tried in this host. In silicon, a cell of this size with this k-mesh mostly gave wavenumbers up to 3% lower than one of 216 sites, and another structure for H beside Pt or Ag. Harder PAW files at 950 eV changed 115 defects' modes by 0.5% on average and 7% at most. Moving every atom changed three defects' by at most 0.2%. A mode near a band's edge can count as local in one cell and not in another, and one can be missed if it's weakly localised, above all in a gap, or if it lies mostly on a displaced neighbour. Under 1,000 cm⁻¹ HSE06's values, which come from its forces, are now and then rough. ", "definitions": "A local mode here lies outside the perfect crystal's phonon bands (over 1% above their top, or in a gap and 2.5% clear of them), and has at least 30% of its kinetic energy on the light atoms and their neighbours. The defect's other atoms may have modes of their own, which are given apart, and only where they were calculated and lie over 2% above the bands. The point group is that of the atoms within about 3 Å of the defect, to 0.05 Å. Modes that it makes degenerate are given as one, at their mean, since the cell's shape and its k-points can split them, and can lower the point group too. Wavenumbers are harmonic unless they're called anharmonic, and are for each element's commonest isotope. Whether a mode shows in infrared absorption or Raman scattering isn't calculated. A light atom's force constants and own wavenumbers are with every other atom held, along its three principal axes, and aren't lines of a spectrum. Its quartiles are those of the wavenumbers among which its kinetic energy along that axis is shared once all atoms move. Inside the host's bands these are rough, since they rest mostly on the perfect crystal's force constants, and are no sharp lines. A small v is a vacancy.", "structure_in_r²SCAN": {"shape": "One Al lies 0.88 Å from a 4-fold site of Zn, with 1 H at 1.60 Å and 4 Te at 2.65 to 3.26 Å. One H lies between the sites, with 1 Al at 1.60 Å, 3 Zn at 2.72 Å and 6 Te at 3.10 to 3.15 Å. Those two atoms are 1.60 Å apart.", "point_group": "C3v", "atoms_Å": {"Al#1": "0.000 0.000 0.000", "H#2": "0.926 -0.926 0.927", "Te#3": "-2.168 -1.073 1.072", "Te#4": "1.073 2.168 1.072", "Te#5": "1.073 -1.073 -2.168", "Te#6": "-1.882 1.882 -1.882"}, "largest_force_left_eV/Å": 0.007}, "electrons_in_r²SCAN": {"net_spin_μB": 0, "least_gap_within_one_spin_at_the_k_point_eV": 2.42, "energies_of_other_net_spins_above_it_unrelaxed_with_64_sites_and_one_k_point_eV": {"2 μB": 2.42}}, "top_of_the_host's_phonon_bands_in_r²SCAN": "204 cm⁻¹, from the force constants of a perfect cell of 216 sites. Those lack the long-range field of the longest longitudinal optical waves, which may lie higher, or in a gap. Without that field a gap among the optical bands can also close, and a mode in it then isn't listed.", "local_modes": [{"r²SCAN_wavenumber_cm⁻¹": 1791, "degeneracy": 1, "lies": "780% above the host's phonon bands", "motion": "It mainly stretches Al#1–H#2.", "shares_of_its_kinetic_energy": {"H#2": 0.97, "Al#1": 0.03}, "moves_for_a_longest_of_1": {"H#2": "0.58 -0.58 0.58"}, "changes_of_bonds_with_those_moves": {"Al#1–H#2": 1.03}, "direction_of_H#2's_move": "0° from a ⟨111⟩ direction", "isotopes_in_r²SCAN": [{"change": "D in place of H at H#2", "wavenumber_cm⁻¹": 1286, "shift_cm⁻¹": -505.2, "ratio_of_H's_to_D's": 1.393}], "anharmonic_in_r²SCAN": {"fundamental_cm⁻¹": 1732, "change_from_the_harmonic_%": -3.3, "first_overtone_cm⁻¹": 3407, "fundamental_with_D_cm⁻¹": 1255, "ratio_of_H's_to_D's": 1.38, "change_in_Al#1–H#2_in_Å_and_energy_in_eV": ["-0.354 1.246", "-0.177 0.234", "0.000 0.000", "0.177 0.142", "0.354 0.454", "0.531 0.834"], "notes": ["Of the terms that are left out, the neighbours' giving way to its mean pull would by itself lower it by roughly 1%."]}, "by_method_with_64_sites_and_one_k_point_cm⁻¹": {"r²SCAN": 1773, "HSE06": 1757, "PBEsol": 1659, "RPBE": 1713}, "methods'_range_as_%_of_their_mean": 6.6}, {"r²SCAN_wavenumber_cm⁻¹": 717, "degeneracy": 2, "split_in_this_cell_into_cm⁻¹": [718, 717], "lies": "252% above the host's phonon bands", "motion": "H#2 moves across its bond to Al#1: a bend, or wag.", "shares_of_its_kinetic_energy": {"H#2": 0.99}, "isotopes_in_r²SCAN": [{"change": "D in place of H at H#2", "wavenumber_cm⁻¹": 510, "shift_cm⁻¹": -207.2, "ratio_of_H's_to_D's": 1.406}], "by_method_with_64_sites_and_one_k_point_cm⁻¹": {"r²SCAN": 726, "HSE06": 728, "PBEsol": 671, "RPBE": 700}, "methods'_range_as_%_of_their_mean": 8.2}, {"r²SCAN_wavenumber_cm⁻¹": 318, "degeneracy": 2, "split_in_this_cell_into_cm⁻¹": [319, 318], "lies": "56% above the host's phonon bands", "shares_of_its_kinetic_energy": {"Al#1": 0.88, "Te#3": 0.04, "Te#4": 0.04, "Te#5": 0.04}, "by_method_with_64_sites_and_one_k_point_cm⁻¹": {"r²SCAN": 313, "HSE06": 320, "PBEsol": 302, "RPBE": 313}, "methods'_range_as_%_of_their_mean": 5.8}], "light_atoms_in_r²SCAN": [{"atom": "H#2", "neighbours_Å": {"Al#1": 1.605}, "principal_axes": [{"axis": "-0.58 0.58 -0.58", "force_constant_eV/Å²": 11.5, "own_wavenumber_cm⁻¹": 1764, "quartiles_cm⁻¹": [1790, 1790, 1790]}, {"axis": "0.81 0.50 -0.30", "force_constant_eV/Å²": 1.89, "own_wavenumber_cm⁻¹": 715, "quartiles_cm⁻¹": [720, 720, 720]}, {"axis": "-0.11 0.64 0.76", "force_constant_eV/Å²": 1.89, "own_wavenumber_cm⁻¹": 714, "quartiles_cm⁻¹": [720, 720, 720]}], "harmonic_zero_point_energy_saved_by_D_meV": 57}, {"atom": "Al#1", "neighbours_Å": {"H#2": 1.605, "Te#3": 2.646, "Te#4": 2.646, "Te#5": 2.646, "Te#6": 3.26}, "principal_axes": [{"axis": "-0.58 0.58 -0.58", "force_constant_eV/Å²": 11.1, "own_wavenumber_cm⁻¹": 335, "quartiles_cm⁻¹": [110, 120, 150]}, {"axis": "0.62 0.77 0.15", "force_constant_eV/Å²": 9.15, "own_wavenumber_cm⁻¹": 304, "quartiles_cm⁻¹": [320, 320, 320]}, {"axis": "-0.53 0.27 0.80", "force_constant_eV/Å²": 9.14, "own_wavenumber_cm⁻¹": 303, "quartiles_cm⁻¹": [320, 320, 320]}]}], "bonds_by_method_with_64_sites_and_one_k_point_Å": {"Al#1–H#2": {"r²SCAN": 1.607, "HSE06": 1.61, "PBEsol": 1.635, "RPBE": 1.619}}, "host_crystal": {"primitive_cell_Å": ["3.0570 -3.0570 0.0000", "-3.0570 0.0000 -3.0570", "3.0570 3.0570 0.0000"], "supercell_matrices": {"64 sites": [[-2, -4, -2], [-2, 0, 2], [-2, 0, -2]]}}, "run_times": ["r²SCAN relaxation, force constants and local modes, in VASP, in the small cell, on a 2×2×2 k-mesh (65 atoms): 6,720 s on 32 vCPUs (AMD EPYC).", "r²SCAN relaxation and displacements, in VASP, in the small cell (65 atoms): 1,779 s on 16 vCPUs (AMD EPYC).", "HSE06 relaxation and displacements, in VASP, in the small cell (65 atoms): 2,859 s on 32 vCPUs (AMD EPYC).", "PBEsol relaxation and displacements, in VASP, in the small cell (65 atoms): 685 s on 16 vCPUs (AMD EPYC).", "RPBE relaxation and displacements, in VASP, in the small cell (65 atoms): 916 s on 16 vCPUs (Intel Xeon).", "r²SCAN single point at another spin, in VASP, in the small cell (65 atoms): 167 s on 32 vCPUs (Intel Xeon)."]}